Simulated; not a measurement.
{"formula": "Mg2MnNi3", "space_group": "P6_3/mmc", "property": "magnetic ground state among collinear orders", "method": {"name": "r²SCAN", "program": "dft", "known_error": "On metals of V to Ni other than oxides and halides in our tests, it told rightly whether a magnet has a net moment or is an antiferromagnet in 82 of 96, made strong magnets' net moments 14% too large on average, and gave moments to 13 of 22 that have no magnetic order. Its competing phases and elements may have used any of our builds. Put on one zero, their energies agreed within 0.13 meV per atom in nine of ten, but about one magnetic run in fifty ended in another state."}, "notes": ["The moments are spins alone, and a site's is that within a sphere whose radius is about 0.4 of its atom's shortest bond.", "Moments that are too large can reverse the polarisation's sign, as they do in iron.", "In our tests r²SCAN made most magnetic metals' net moments too large, a few by over half. A weak moment can be several times too large, and even a large one may not be real."], "caution": "Some of these results are doubtful; see the notes after them.", "values": {"magnetic_order": "ferromagnetic", "kind_of_order_is_decided_in_this_method": true, "net_moment_μB_per_formula_unit": 4.0, "magnetisation_T": 0.58, "site_moments_μB": {"Mg": -0.07, "Mn": 3.44, "Ni": 0.28}, "spin_polarisation_at_fermi_level_percent": -20, "list_of_orders": [{"order": "parallel spins", "energy_meV_per_magnetic_atom": 0}, {"order": "spins opposed in half of the Mn–Mn pairs at 3.88 Å and none at 4.91 Å", "energy_meV_per_magnetic_atom": 39}, {"order": "spins opposed in none of the Mn–Mn pairs at 3.88 Å and 1/3 at 4.91 Å", "energy_meV_per_magnetic_atom": 50}, {"order": "spins opposed in all of the Mn–Mn pairs at 3.88 Å and 2/3 at 4.91 Å", "energy_meV_per_magnetic_atom": 74}]}, "structure": {"cell": {"a": 4.911, "c": 7.757}, "sites": [["Mg", "4f", "1/3", "2/3", 0.0673], ["Mn", "2a", 0, 0, 0], ["Ni", "6h", 0.8268, 0.6536, 0.25]], "relaxed_in": "r²SCAN", "starting_structure": "a guess, made by putting other elements into another crystal's structure, and relaxing or resizing it with learned potentials"}, "ground_state": {"method": "r²SCAN", "program": "dft", "energy_above_hull_meV_per_atom": 0}, "notes_on_the_results": {"notes": ["By their coarse meshes of k-points, the list's energies can be several meV off.", "The polarisation is averaged over about 0.1 eV, and is negative since it favours the minority spin.", "This is the lowest state found from eight collinear starts. The list's distances and energies, per Mn, are from rougher runs with fewer k-points, on the structure relaxed from parallel spins. With the two compared states relaxed and with the full k-points, the best other state of short period (spins opposed in all of the pairs at 3.88 Å and 2/3 at 4.91 Å) lies 69 meV per Mn higher. An order that turns over less often, as with two layers up and two down, or unevenly, as with one spin in four, lies closer to parallel spins, at +36 meV per Mn with the full k-points, but isn't counted as the best other state. At least one more order whose period is longer than the shortest in its direction lies closer too, and isn't counted either. The list leaves out further states, from +87 up."]}}